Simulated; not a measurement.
{"formula": "NiIrIn2", "space_group": "P4/mmm", "property": "plasma frequency and Fermi velocity", "method": {"name": "r²SCAN", "program": "The DFT code and BoltzTraP2 26.3.1", "known_error": "In our tests on 28 metals, its plasma frequencies missed the measured ones by 13% in the median and were mostly too high, most of all in the magnets Fe and FeSn, at 1.7 and 2.6 times the measured."}, "notes": ["BoltzTraP2 interpolated the bands from 288 irreducible k-points. The sums over the Fermi surface are at 300 K, without spin–orbit coupling. The plasma frequency is Drude's, unscreened. All electrons are taken to have one mean free path λ, which isn't calculated. Correlations that make electrons heavier are left out."], "values": {"plasma_frequency_eV": 5.08, "rms_fermi_velocity_1e5_m_per_s": 7.23, "resistivity_times_mean_free_path_1e-16_ohm_m2": 14.4, "lowest_plasma_frequency_eV": 4.69, "highest_plasma_frequency_eV": 5.79, "resistivity_times_mean_free_path_along_best_axis_1e-16_ohm_m2": 11.9, "resistivity_times_mean_free_path_along_worst_axis_1e-16_ohm_m2": 16.1}, "structure": {"cell": {"a": 3.084, "c": 6.714}, "sites": [["Ni", "1a", 0, 0, 0], ["Ir", "1b", 0, 0, 0.5], ["In", "2h", 0.5, 0.5, 0.2388]], "relaxed_in": "r²SCAN", "starting_structure": "a guess, made by putting other elements into a structure that a learned potential had relaxed, and scaling its cell"}, "ground_state": {"method": "r²SCAN", "program": "dft", "energy_above_hull_meV_per_atom": 97, "magnetic_order": "none"}, "notes_on_the_results": {"notes": ["The plasma frequency is 4.69 eV in the ab plane and 5.79 along c, with a root mean square of 5.08. On their own k-mesh, these sums have 0.30 states per eV and atom at the Fermi level.", "The resistivity times λ is 16.1 × 10⁻¹⁶ Ω m² in the ab plane and 11.9 along c, with a harmonic mean of 14.4."]}, "run_times": {"this_property": ["r²SCAN single point with band energies, 3 runs (4 atoms, 648 k-points): from 12 s (bands at 320 k-points) to 16 s (bands at 288 k-points) on 4 vCPUs (AMD EPYC), summing to 41 s.", "BoltzTraP2, band interpolation and Boltzmann transport, 2 runs (4 atoms, 5 bands): 7 s (126 irreducible k-points) and 8 s (288 irreducible k-points) on 4 vCPUs (AMD EPYC).", "Together these used 3.7 vCPU-minutes."]}}